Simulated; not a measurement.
{"formula": "BaGe6N8", "space_group": "Imm2", "property": "lattice thermal conductivity", "of": {"temperature_K": 600}, "method": {"name": "the phonons' Boltzmann equation with three-phonon, four-phonon and isotope scattering, and wave-like tunnelling between branches, on forces from r²SCAN", "program": "The DFT code, phono3py 4.13 and FourPhonon 1.3, with our own scripts for the force constants", "known_error": "In our test of r²SCAN near 300 K on 44 crystals that are bonded in three dimensions, it lay typically 13% above single crystals' measured values and 50% above polycrystals', and one in ten was off by a factor of 2."}, "notes": ["The crystal is taken as perfectly ordered, and any mixing of its elements on one kind of site, as in a solid solution, would usually lower the conductivity, and greatly if their masses differ widely.", "The conductivity is a mean over directions, for the perfect lattice as it is at 0 K, whether or not that survives to this temperature.", "The force constants were fitted to the forces in 92 randomly displaced supercells, with Born charges found by perturbation theory with r²SCAN.", "The strongest bonds set the cubic forces' share, which says little of a loosely held atom.", "The carriers' medians are weighted by the heat that each mode carries, and that of the free path needn't be the product of the other two. These medians follow whichever modes still carry the heat, so more scattering can raise them.", "Branches are counted from the lowest at each wavevector.", "The phonons' mesh has 450 wavevectors, and a listed mode's share of the heat is that of all its equivalent wavevectors together. The modes nearest Γ also stand for the longer waves that the mesh misses, so their shares, and those of the lowest frequencies, depend on the mesh.", "Tunnelling between branches is in the conductivity, and is left out of the shares of the heat and of the medians.", "An element's sites are numbered in the order in which the structure lists them.", "Wavevectors q are in the reciprocal axes of the conventional cell. After ≡ comes the shortest equivalent one.", "The remaining notes are on the crystal's structure and ground state.", "The gap in r²SCAN is typically 20 to 30% too narrow, by our tests."], "caution": "Some of these results are doubtful; see the notes after them.", "structure": {"cell": {"a": 8.325, "b": 9.773, "c": 5.105}, "sites": [["Ba", "2a", 0, 0, 0], ["Ge", "4d", 0, 0.3748, 0.4695], ["Ge", "8e", 0.2038, 0.3406, 0.9787], ["N", "4c", 0.2018, 0, 0.5572], ["N", "4d", 0, 0.3113, 0.1279], ["N", "8e", 0.185, 0.3061, 0.622]], "relaxed_in": "r²SCAN", "starting_structure": "a guess, made by putting other elements into another crystal's structure, and relaxing or resizing it with learned potentials"}, "values": {"conductivity_W_per_m_K": 5.1, "conductivity_by_axis_W_per_m_K": null, "isotopically_pure_conductivity_W_per_m_K": 5.1, "conductivity_in_100_nm_grains_W_per_m_K": 3.6, "frequency_below_which_heat_is_carried_in_100_nm_grains_cm-1": {"50%": 121, "90%": 282}, "percent_of_heat_by_the_lowest_three_branches_in_100_nm_grains": 31, "lattice_thermal_diffusivity_mm2_per_s": 1.9, "isochoric_heat_capacity_MJ_per_m3_K": 2.68, "heat_carriers": {"median_free_path_nm": 15, "median_speed_km_per_s": 3.0, "median_lifetime_ps": 5.5, "percent_of_heat_capacity_that_carries_half_the_heat": 0.78}, "frequency_below_which_heat_is_carried_cm-1": {"50%": 65, "90%": 233}, "percent_of_heat_by_frequency_cm-1": {"0 to 50": 40, "50 to 100": 15, "100 to 150": 16, "150 to 200": 12, "200 to 250": 8, "250 to 300": 2, "300 to 350": 1, "350 to 400": 1, "over 400": 4}, "percent_of_heat_by_branch": {"1": 23, "2": 17, "3": 11, "4": 3, "5": 7, "6": 7, "7 to 45": 32}, "modes_that_carry_the_most_heat": [{"branch": 1, "at": "q = (0, 1/5, 0)", "equivalent_wavevectors": 2, "frequency_cm-1": 23, "speed_km_per_s": 3.2, "lifetime_ps": 120, "percent_of_heat": 4.0}, {"branch": 1, "at": "q = (0, 0, 1/9)", "equivalent_wavevectors": 2, "frequency_cm-1": 23, "speed_km_per_s": 3.1, "lifetime_ps": 120, "percent_of_heat": 3.9}, {"branch": 3, "at": "q = (0, 1/5, 0)", "equivalent_wavevectors": 2, "frequency_cm-1": 45, "speed_km_per_s": 6.3, "lifetime_ps": 26, "percent_of_heat": 3.3}, {"branch": 2, "at": "q = (0, 1/5, 0)", "equivalent_wavevectors": 2, "frequency_cm-1": 23, "speed_km_per_s": 3.3, "lifetime_ps": 96, "percent_of_heat": 3.2}, {"branch": 1, "at": "q = (1/5, 0, 1/9)", "equivalent_wavevectors": 4, "frequency_cm-1": 35, "speed_km_per_s": 3.1, "lifetime_ps": 41, "percent_of_heat": 2.5}, {"branch": 3, "at": "q = (1/5, 0, 0)", "equivalent_wavevectors": 2, "frequency_cm-1": 49, "speed_km_per_s": 5.5, "lifetime_ps": 21, "percent_of_heat": 2.5}, {"branch": 1, "at": "q = (1/5, 0, 0)", "equivalent_wavevectors": 2, "frequency_cm-1": 28, "speed_km_per_s": 3.4, "lifetime_ps": 55, "percent_of_heat": 2.5}, {"branch": 1, "at": "q = (0, 1/5, 1/9)", "equivalent_wavevectors": 4, "frequency_cm-1": 38, "speed_km_per_s": 3.5, "lifetime_ps": 33, "percent_of_heat": 2.4}], "heat_capacity_weighted_anharmonic_linewidth_percent_of_frequency": 1.9, "cubic_forces_at_classical_thermal_displacements_percent_of_harmonic": 19, "four_phonon_percent_of_heat_carrying_phonons_scattering": 14, "tunnelling_percent_of_conductivity": 9}, "ground_state": {"method": "r²SCAN", "program": "dft", "energy_above_hull_meV_per_atom": 0, "magnetic_order": "none"}, "notes_on_the_results": {"notes": ["The values by direction aren't settled, since the mesh of phonons is too coarse for them.", "The conductivity would be 18% higher without four-phonon scattering, and unchanged in the relaxation-time approximation.", "Our own correction for the longest sound waves, which phono3py's mesh samples poorly, gives 15% of the conductivity.", "The grains' walls are taken to scatter every phonon. The conductivity in grains includes 0.45 W/(m K) of tunnelling, which was calculated again with the walls' scattering added to the modes' widths.", "Tunnelling isn't calculated again for the mean values without four-phonon scattering and with one isotope of each element, but is held at 0.45 W/(m K).", "By the fitted force constants, the lowest optical mode at Γ is 72 cm⁻¹, moving the atoms mostly along a, with 77% of its kinetic energy on Ba and 16% on Ge; and the lowest mode of the waves that double the cell, at the zone-boundary point q = (0, 0, 1) ≡ (0, 1, 0), is 37 cm⁻¹, with 63% of its kinetic energy on Ge (50% on Ge2 and 14% on Ge1) and 37% on N (28% on N3). Under 40 cm⁻¹ the fit can be off by tens of cm⁻¹, and can hide a weak instability. A mode can be low because its atoms are heavy, so these shares needn't show which atom is held most loosely.", "A separate calculation of its harmonic spectrum, by frozen waves, found no imaginary mode at its own wavevectors."]}, "run_times": {"this_property": ["Drawing of randomly displaced supercells: 1 s on 4 vCPUs (AMD EPYC).", "r²SCAN single point, 42 runs: from 12 s (45 atoms, 4 k-points) to 22 s (45 atoms, 2×2×2 k-mesh) on 4 vCPUs (AMD EPYC), summing to 13 min.", "r²SCAN single point, 54 runs: from 7 s (75 atoms, 4 k-points) to 20 s (75 atoms, 2×2×2 k-mesh) on 16 vCPUs (AMD EPYC), summing to 10 min.", "r²SCAN DFPT permittivity and Born charges with their ground state (15 atoms, 45 k-points, further k-points of its own for the field's response): 15 s on 16 vCPUs (AMD EPYC).", "phono3py and FourPhonon, phonon Boltzmann transport with three-phonon scattering and randomly sampled four-phonon processes, after a fit of force constants to given forces (15 atoms, 450 three-phonon q-points): 4.0 min on 16 vCPUs (AMD EPYC).", "Together these used 4.8 vCPU-hours."]}}